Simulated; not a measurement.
{"reaction": "IrHF5 + H2 → IrH2F4 + HF", "what": "Hydrogenolysis in the gas: one H of H2 takes the place of F on Ir, and that leaves with the other.", "about": "One reaction of two uncharged molecules in the gas. The first is a precursor for atomic layer or chemical vapour deposition, a fragment of one or the product of its earlier exchanges, and the other a co-reactant, etchant, by-product or radical that it may meet. Such reactions run where doses overlap, and are only analogues of those on a surface. The reaction was listed by rule, so the same pair may react faster in another way, and its molecules may never have been made. Each is taken as a monomer, though some, such as BH3 and many of Al's, dimerise. Formulas show which atoms are joined, and no multiple bonds.", "method": {"program": "PySCF 2.15.1, in Gaussian basis sets with density fitting. Elements beyond Kr have scalar-relativistic core potentials, and lighter ones no relativity.", "search": "The learned potential OrbMol-v2 searched each molecule's shapes, conformers and spins. It sought the path from random guesses with the bonds half made, and by drawing the free molecules together, and followed each saddle down on both sides. Isomers of one complex are taken to interconvert freely.", "structures": "The lowest few forms of each molecule and the lowest path's saddles were relaxed in ωB97X-D3(BJ), in def2-TZVP with def2-SVP on C and H. So were that path's intermediates, and the reactants' complex and the deepest one where the potential binds them by over 34 kJ/mol, in one whole spin. That functional also gave the harmonic vibrations (by finite differences), the dipoles, the Mayer bond orders and the Hirshfeld charges, whose free atoms are spherical, spin-restricted Hartree–Fock ones.", "energies": "Single points on those structures in def2-TZVPD, with no counterpoise correction. ωB97M-V is the main method, and each molecule has the spin that is lowest in it. Open shells are unrestricted, and so is a singlet saddle, pair's complex or molecule with a partly filled d shell, where ωB97X-D3(BJ) finds that lower. Those states were tested for stability only in that functional, from which the others start. The d⁰ molecules of Cr, Ru and Os were tested too, unless a doubt says otherwise, but are taken as open shells only where all four functionals prefer that by 8 kJ/mol or more, since exact exchange favours it. Other singlet molecules are restricted and untested. r²SCAN has no exact exchange, and usually puts barriers too low. Spin–orbit coupling is left out, but for the levels of free O, OH and halogen atoms, which are from separate first-order PBE0 runs in our DFT code.", "CCSD(T)": "On restricted Hartree–Fock orbitals with a frozen core, in def2-TZVPP, plus MP2's change on going to def2-QZVPP. It isn't extrapolated to a complete basis. Transition metals' outer s and p shells, and the d shells of Ga to Br and In to I, are correlated in these valence bases with no counterpoise correction, which overbinds their saddles and complexes (by up to 26 kJ/mol, or 39%, in a few tests in MP2).", "thermal_terms": "Ideal gases at 1 bar, of rigid rotors with unscaled harmonic vibrations, each in one conformer. The entropy of modes under about 100 cm⁻¹ is damped by Grimme's formula. All the methods share these terms.", "rates": "Transition-state theory from the free reactants over each saddle, with Eckart's tunnelling. That is in series with their meeting, as hard spheres 5 Å across, and with the products' parting, by detailed balance with such a meeting (or for a single product, with its falling apart at kT/h). They're forward rates, in the limit of high pressure, with any complex in a steady state. An error of 10 kJ/mol changes one eightfold at 300 °C. The shared entropies' error can be tenfold too, and isn't in the spread."}, "known_errors": ["Against measurements on small molecules, ωB97M-V missed three of our five marks. Its reaction enthalpies are off by 7 kJ/mol on average (8%) in 27 cases with no transition metal, which passed, and by 20 (24%) in 14 with one, which missed. Its 16 rates of abstraction are off threefold on average, which passed. Its 12 other rates are off twentyfold, and their changes between like cases by 106%, which missed. The worst are its only two of transition metals: Ti(NMe2)4 with NH3 is ten million times too slow, for no known reason, and Fe(CO)4 with H2, which changes spin, 20,000 times too fast. Its 20 activation energies are off by 7 kJ/mol (42%), which missed. In that order CCSD(T), which lacks that Ti case, is off by 6%, 16%, elevenfold, eightfold and 21%. Four more cases have no calculated rate. Nearly all the rates are of silanes and germanes, and none is of Mo, W, Ru, Rh or Ir, nor of an exchange between centres, a silylation, an addition to an oxo or a transfer of O.", "In 47 random cases with a rate, most of them small, a separate search from other random starts gave one over ten times higher in 1 (2%), by 300,000 times, and over ten times lower in 2.", "DFT refines only the potential's lowest saddle for a stage, unless that fails. "], "molecules": {"IrHF5": {"spin": "quartet", "reacting_bonds": ["Ir–F 1.91 Å, order 0.77"], "charges_e": ["Ir +0.77"], "dipole_D": 2.1, "symmetry_number": 4}, "H2": {"spin": "singlet", "reacting_bonds": ["H–H 0.76 Å, order 1.00"], "dipole_D": 0.0, "symmetry_number": 2}, "IrH2F4": {"spin": "doublet", "reacting_bonds": ["Ir–H 1.54 Å, order 0.81"], "charges_e": ["Ir +0.66"], "dipole_D": 2.04, "symmetry_number": 2}, "HF": {"spin": "singlet", "reacting_bonds": ["H–F 0.93 Å, order 0.97"], "dipole_D": 1.9, "symmetry_number": 1}}, "reaction_enthalpy_at_298_K_kJ_mol": {"ωB97M-V": -169.1, "PW6B95-D3(BJ)": -147.9, "PBE0-D3(BJ)": -143.5, "r²SCAN-D4": -81.4, "CCSD(T)": -175.3, "range": "93.9 kJ/mol, 65% of their mean size", "signs": "agree"}, "of_which_zero_point_kJ_mol": 12.4, "reaction_entropy_at_298_K_J_mol_K": 25.3, "ωB97M-V_reaction_free_energy_at_1_bar_kJ_mol": {"100 °C": -178.8, "200 °C": -181.6, "300 °C": -184.2, "400 °C": -186.9}, "paths": [{"whole_spin": "doublet", "tries": 216, "path": "The lowest found. A lower one may exist.", "another_search": "Those tries were in two searches, of which the other found no path.", "stages": [{"saddle_between": "the reactants' complex and an intermediate that of the reacting bonds has only the old Ir–F and the new H–F, by descents in DFT", "imaginary_mode_cm-1": "1715i", "enthalpy_over_the_free_reactants_at_298_K_kJ_mol": {"ωB97M-V": 149.1, "PW6B95-D3(BJ)": 148.8, "PBE0-D3(BJ)": 156.7, "r²SCAN-D4": 174.5, "CCSD(T)": 172.9, "range": "25.7 kJ/mol, 16% of their mean size", "signs": "agree"}, "of_which_zero_point_kJ_mol": -0.9, "entropy_at_298_K_J_mol_K": -102.0, "parting": ["Ir–F 2.01 Å, order 0.51", "H–H 0.90 Å, order 0.61"], "forming": ["Ir–H 3.10 Å, order 0.10", "H–F 1.27 Å, order 0.33"], "charge_on_the_first_reactants_atoms_e": -0.16, "spin_on_them": 0.57, "structure_Å": "Ir 0.00 0.00 0.00; F -1.68 0.40 -0.72; F 1.03 -1.53 0.02; F 1.12 0.54 -1.40; F -0.24 1.86 0.41; F -1.12 -0.72 1.51; H 0.88 0.48 1.17; H -3.01 -0.11 0.73; H -2.32 -0.42 1.22"}, {"no_saddle_in_DFT": "The potential has one between an intermediate that of the reacting bonds has only the old Ir–F and the new H–F and the products' complex. DFT converged one from it, but its descents didn't reach those minima.", "electronic_energy_of_the_potentials_saddle_over_the_free_reactants_kJ_mol": {"ωB97M-V": 21.5, "PW6B95-D3(BJ)": 34.2, "PBE0-D3(BJ)": 33.5, "r²SCAN-D4": 79.0, "range": "57.5 kJ/mol, 137% of their mean size", "signs": "agree"}}]}, {"whole_spin": "quartet", "tries": 240, "path": "None was found, which doesn't show that the reaction is slow."}], "rates": {"whole_spin": "doublet", "caution": "Some of these results are doubtful; see the notes after them.", "°C": [100, 200, 300, 400], "log10_rate_constant_cm3_per_molecule_and_s": {"ωB97M-V": [-31.3, -27.4, -24.6, -22.6], "PW6B95-D3(BJ)": [-31.2, -27.3, -24.6, -22.6], "PBE0-D3(BJ)": [-32.3, -28.2, -25.3, -23.2], "r²SCAN-D4": [-34.8, -30.2, -26.9, -24.6], "CCSD(T)": [-34.6, -30.0, -26.8, -24.4], "range": [3.6, 2.9, 2.3, 2.0]}, "ωB97M-V_log10_chance_per_collision": [-22.5, -18.6, -15.9, -13.9], "ωB97M-V_limited_at_300_°C_by": "a saddle", "ωB97M-V_tunnelling_factor_at_the_highest_saddle": [22.0, 4.4, 2.5, 1.9], "notes_on_the_results": {"caution": ["The quartet path has no rate, and may lie lower, so the real rate may be far higher than the one given."]}}, "doubts": ["An open 5d shell has strong spin–orbit coupling, which is left out, and can move these energies by tens of kJ/mol.", "Some of these results are doubtful; see the notes after them."], "notes_on_the_results": {"doubts": ["In ωB97X-D3(BJ) IrH2F4 has a quartet form at least 32 kJ/mol lower, in which a new H–H bond has formed and a ligand has left the Ir, so it may not last.", "A stage of the doublet path has no saddle in DFT, and its rate takes that stage to be no bottleneck.", "The rate is the doublet path's, which the reactants in their lowest spins can reach only by a change of spin. That crossing wasn't calculated, and can make it far slower.", "Only one of the two searches found the lowest saddle, and it found no other near it. So this pair's saddles are easily missed, and a far lower one may exist.", "The quartet path has no rate, and may lie lower, so the real rate may be far higher than the one given."]}, "run_times": ["search over shapes, conformers and spins, with the learned potential OrbMol-v2, 4 runs (2 to 7 atoms): 12 to 36 s each on 4 vCPUs (AMD EPYC, Intel Xeon).", "ωB97X-D3(BJ) relaxations and vibrations, and single points in four functionals, in PySCF, 2 runs (7 atoms): 4,571 to 5,098 s each on 16 vCPUs (AMD EPYC, Intel Xeon).", "ωB97X-D3(BJ) relaxations and vibrations, and single points in four functionals, in PySCF, 2 runs (2 atoms): 8 to 10 s each on 4 vCPUs (AMD EPYC).", "search for a reaction's path, with the learned potential OrbMol-v2, 4 runs (9 atoms): 203 to 342 s each on 16 vCPUs (AMD EPYC, Intel Xeon).", "ωB97X-D3(BJ) saddle search and vibrations, and single points in four functionals, in PySCF, 2 runs (9 atoms): 2,300 to 5,880 s each on 8 vCPUs (AMD EPYC).", "CCSD(T) in a triple-zeta basis, and MP2 in that and a quadruple-zeta one, in PySCF, 3 runs (7 to 9 atoms): 3,116 to 7,130 s each on 16 vCPUs (AMD EPYC).", "CCSD(T) in a triple-zeta basis, and MP2 in that and a quadruple-zeta one, in PySCF, 2 runs (2 atoms): 4 s each on 4 vCPUs (AMD EPYC)."]}